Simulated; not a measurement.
{"material": "Fd-3m MgAl₂O₄(100) on Pnnm FeSe₂(101)", "family": "junctions of semiconductors and insulators", "design": {"substrate": "FeSe2", "film": "MgAl2O4", "fit": 1}, "method": "One abrupt interface between two stoichiometric slabs in vacuum, at 0 K, with the film strained to the substrate. Indices are on the axes of each space group's standard setting. Each crystal was relaxed beforehand in r²SCAN+rVV10 in VASP. The learned potential PET-MAD ranked its faces and endings, and with D3 chose the arrangement, and but for magnetic metals and some other magnets set the film's thinning and inner displacements and each slab's far face, which DFT holds as they are. r²SCAN+rVV10 in our DFT code (PAW, 480 eV, dipole correction) relaxed up to 6 Å on each side of the interface, and the same atoms of each slab alone, for up to three pairs of endings. The values are those of the pair with the highest work of separation less the cost of its two cuts, which is the potential's less what the bare slabs gain in DFT. That pair's bare film is then compared, by its shape, with a table, made once beforehand, of the substrates that this library's calculations relaxed for the same cut of its face. Here the most like of them lies clearly above the lowest in a cell that tiles this one, of those with no more paired anions. So the film is also started from that lowest slab, strained to fit, and relaxed and run in the same way as the search's. It ends 0.96 J/m² lower, so the work of separation, the film's bare levels and the dipole are that film's. The field that carries the film's band edges to the interface in the joined cell is still fitted with the search's own film. Band edges are those of the unstrained bulk crystals in HSE06, plus any spin–orbit shift, lined up by the atoms' potentials in each slab's middle, and followed to the interface along any field there. The spin–orbit shifts of FeSe₂ are from r²SCAN in VASP.", "check_against_measurements": {"summary": "The valence offsets were compared with published measurements on 103 pairs, whatever face was measured, and the conduction offsets on 40, many of them derived from measured gaps. They were 0.91 and 0.93 eV off (root mean square). Half of the valence offsets were within 0.38 eV, but 19 missed by over 1 eV, and the worst by 3.9 eV. Sorted afterwards, those with a face that is said to be made neutral by a partly filled plane, or with a warning of a field, did no better than predicting no change, and those with a gap of over 6 eV were about 1.2 eV off. The work and the dipole are unchecked. About a fifth of the library was added after this comparison: most of its magnets, ordered alloys and semimetals, every crystal of over 24 atoms, and those with Pr, Nd or a noble gas.", "properties": {"valence offset": {"bar": "missed, with a mean error in a change of 0.92 eV, against a bar of 0.35 and 1.76 for predicting no change", "least_change_taken_as_resolved": "0.95 eV"}, "conduction offset": {"bar": "missed, with a mean error in a change of 0.70 eV, against a bar of 0.35 and 1.42 for predicting no change", "least_change_taken_as_resolved": "0.95 eV"}}}, "known_limit": "Our DFT code often warns that a k-mesh, which is shifted off Γ, lacks the crystal's symmetry. For 107 bulk crystals with that warning, the HSE06 gaps were within 0.1 eV of VASP's. Its effect on the slabs is untested.", "warnings": ["Nothing tests how far the two crystals would react in time, or whether this interface could be grown. Other faces, endings or oxygen contents can give very different values."], "caution": "Some of these results are doubtful; see the notes after them.", "substrate": {"formula": "FeSe2", "space_group": "Pnnm", "lattice_lengths_A": [4.77, 5.745, 3.572], "face": "(101)", "cells_in_the_ending": 1, "outer_planes_before_relaxing": "Se₂, Fe₂ at 0.6 Å, Se₂ at 1.2 Å, Se₂ at 2.9 Å", "on_the_relaxed_bare_face": "each element's outermost atom lies at a depth of 0.0 Å for Se and 0.7 Å for Fe", "hse06_gap_eV": 1.55, "r2scan_rvv10_gap_without_spin_orbit_coupling_eV": 0.79, "spin_orbit_coupling_included": true, "bare_ionisation_energy_eV": 5.48, "bare_electron_affinity_eV": 3.92}, "film": {"formula": "MgAl2O4", "space_group": "Fd-3m", "lattice_lengths_A": [8.062, 8.062, 8.062], "face": "(100)", "cells_in_the_ending": 1, "outer_planes_before_relaxing": "AlO₂, Mg at 1.1 Å, Al₂O₄ at 2.1 Å (the cut goes through a plane of Al₂O₄, and leaves it partly filled, with AlO₂)", "on_the_relaxed_bare_face": "each element's outermost atom lies at a depth of 0.0 Å for O, 0.9 Å for Al and 1.3 Å for Mg", "note": "The lattice lengths are the unstrained crystal's, and the bare levels the strained film's.", "hse06_gap_eV": 7.27, "r2scan_rvv10_gap_without_spin_orbit_coupling_eV": 6.22, "spin_orbit_coupling_included": false, "bare_ionisation_energy_eV": 8.82, "bare_electron_affinity_eV": 1.55}, "fit": "1 cell of MgAl₂O₄(100) on 1 of FeSe₂(101), with [01-1] along [010], in 34.2 Å² and 111 atoms; the film is strained by +4.5% and +0.8% in the plane and −3.0% along its normal", "values": {"valence_offset_eV": null, "conduction_offset_eV": null, "work_of_separation_J_per_m2": null, "shortest_distance_across_A": null, "interface_dipole_eV": null, "alignment": null}, "standard_errors": {}, "definitions": {"valence_offset_eV": "The film's valence edge less the substrate's.", "conduction_offset_eV": "The film's conduction edge less the substrate's.", "work_of_separation_J_per_m2": "The energy to part the interface into two relaxed slabs, with the film still strained.", "shortest_distance_across_A": "The shortest distance between an atom of the substrate and one of the film.", "interface_dipole_eV": "How far joining raises the film's levels against the substrate's, from where a common vacuum level puts them."}, "search": ["FeSe₂ ends, before relaxing and in one cell of its face, in Se₂, Fe₂ at 0.6 Å, Se₂ at 1.2 Å, Se₂ at 2.9 Å", "MgAl₂O₄ ends, before relaxing and in one cell of its face, in AlO₂, Mg at 1.1 Å, Al₂O₄ at 2.1 Å (the cut goes through a plane of Al₂O₄, and leaves it partly filled, with AlO₂)"], "other_endings": [], "bonding": null, "structure": {"cell_A": [[5.745, 0.0, 0.0], [0.0, 5.959, 0.0], [0.0, 0.0, 53.76]], "symbols": "Se Se Fe Fe Se Se Se Se Fe Fe Se Se Se Se Fe Fe Se Se Se Se Fe Fe Se Se Se Se Fe Fe Se Se Se Se Fe Fe Se Se Se Se Fe Fe Se Se Se Se Fe Fe Se Se O Al O Mg O O Al Al O O Mg O O Al Al O O Mg O O Al Al O O Mg O O Al Al O O Mg O O Al Al O O Mg O O Al Al O O Mg O O Al Al O O Mg O O Al Al O O Mg O Al O", "substrate_atoms": 48, "positions_from_the_learned_potential_A": [[2.11, 2.13, 6.63], [0.75, 5.12, 6.63], [0.08, 2.99, 7.35], [2.79, 0.01, 7.36], [3.63, 3.77, 7.73], [4.98, 0.79, 7.73], [2.11, 0.09, 9.48], [0.76, 3.07, 9.48], [0.0, 0.93, 10.04], [2.87, 3.91, 10.04], [3.63, 1.74, 10.65], [4.99, 4.72, 10.66], [2.12, 3.93, 12.29], [0.75, 0.95, 12.29], [0.0, 4.74, 12.9], [2.87, 1.76, 12.9], [3.62, 5.56, 13.51], [4.99, 2.58, 13.51], [2.12, 1.79, 15.15], [0.75, 4.77, 15.15], [0.0, 2.6, 15.76], [2.87, 5.58, 15.76], [3.62, 3.42, 16.37], [4.99, 0.44, 16.37], [2.12, 5.61, 18.01], [0.75, 2.63, 18.01], [0.0, 0.46, 18.62], [2.87, 3.44, 18.62], [3.62, 1.28, 19.23], [4.99, 4.26, 19.23], [2.12, 3.47, 20.87], [0.75, 0.49, 20.87], [0.0, 4.28, 21.48], [2.87, 1.3, 21.48], [3.62, 5.1, 22.09], [4.99, 2.12, 22.09], [2.12, 1.33, 23.72], [0.75, 4.31, 23.73], [5.74, 2.13, 24.32], [2.87, 5.12, 24.34], [3.62, 2.95, 24.91], [5.0, 5.92, 24.96], [2.11, 5.14, 26.6], [0.75, 2.18, 26.57], [5.72, 0.0, 27.23], [2.92, 2.97, 27.15], [3.55, 0.75, 27.81], [5.05, 3.78, 27.79], [4.99, 1.59, 47.13], [5.63, 0.22, 46.48], [0.48, 4.59, 46.58], [4.84, 3.12, 46.03], [2.81, 0.15, 44.92], [0.36, 0.37, 44.76], [1.61, 4.61, 44.91], [1.75, 1.65, 44.61], [0.47, 3.05, 44.62], [2.98, 3.16, 44.87], [4.41, 0.25, 43.76], [1.78, 1.9, 42.81], [1.7, 4.47, 42.95], [3.16, 3.23, 42.84], [0.27, 3.19, 42.8], [4.57, 4.51, 42.76], [4.56, 1.92, 42.73], [1.69, 0.17, 41.88], [0.08, 3.21, 40.93], [3.31, 3.21, 40.93], [4.57, 1.72, 40.86], [4.57, 4.7, 40.87], [3.31, 0.23, 40.8], [0.08, 0.23, 40.8], [1.69, 3.21, 39.85], [4.56, 4.9, 38.99], [4.57, 1.52, 38.99], [0.26, 0.23, 38.91], [3.13, 0.23, 38.91], [1.7, 1.53, 38.84], [1.69, 4.9, 38.83], [4.57, 3.21, 37.97], [2.95, 0.23, 37.02], [0.43, 0.23, 37.02], [1.69, 4.7, 36.95], [1.69, 1.72, 36.96], [0.43, 3.21, 36.89], [2.95, 3.21, 36.89], [4.57, 0.23, 35.94], [1.69, 1.92, 35.08], [1.7, 4.5, 35.08], [3.13, 3.21, 35.0], [0.26, 3.21, 35.0], [4.57, 4.5, 34.93], [4.56, 1.92, 34.92], [1.65, 0.23, 34.07], [0.08, 3.21, 33.11], [3.31, 3.22, 33.1], [4.58, 1.73, 33.05], [4.59, 4.7, 33.07], [3.32, 0.24, 33.09], [0.05, 0.25, 32.95], [1.67, 3.27, 32.02], [4.5, 4.9, 31.13], [4.48, 1.51, 31.14], [0.24, 0.15, 30.98], [3.06, 0.19, 31.31], [1.75, 1.52, 31.02], [1.7, 4.99, 31.16], [4.11, 3.22, 30.15], [0.43, 0.49, 29.14], [1.67, 1.7, 29.22], [2.47, 3.2, 29.07]], "relaxed_positions_A": [[2.11, 2.13, 6.63], [0.75, 5.12, 6.63], [0.08, 2.99, 7.35], [2.79, 0.01, 7.36], [3.63, 3.77, 7.73], [4.98, 0.79, 7.73], [2.11, 0.09, 9.48], [0.76, 3.07, 9.48], [0.0, 0.93, 10.04], [2.87, 3.91, 10.04], [3.63, 1.74, 10.65], [4.99, 4.72, 10.66], [2.12, 3.93, 12.29], [0.75, 0.95, 12.29], [0.0, 4.74, 12.9], [2.87, 1.76, 12.9], [3.62, 5.56, 13.51], [4.99, 2.58, 13.51], [2.12, 1.79, 15.15], [0.75, 4.77, 15.15], [0.0, 2.6, 15.76], [2.87, 5.58, 15.76], [3.62, 3.42, 16.37], [4.99, 0.44, 16.37], [2.12, 5.61, 18.01], [0.75, 2.63, 18.01], [0.0, 0.46, 18.62], [2.87, 3.44, 18.62], [3.62, 1.28, 19.23], [4.99, 4.26, 19.23], [2.12, 3.47, 20.87], [0.75, 0.49, 20.87], [0.0, 4.28, 21.48], [2.87, 1.3, 21.48], [3.62, 5.1, 22.09], [4.99, 2.12, 22.09], [2.12, 1.33, 23.72], [0.75, 4.31, 23.72], [5.74, 2.14, 24.32], [2.87, 5.12, 24.33], [3.61, 2.96, 24.93], [5.0, 5.93, 24.96], [2.11, 5.15, 26.59], [0.75, 2.19, 26.57], [5.72, 0.02, 27.21], [2.91, 2.98, 27.13], [3.57, 0.78, 27.79], [5.03, 3.81, 27.77], [4.99, 1.6, 47.16], [5.63, 0.23, 46.5], [0.48, 4.6, 46.6], [4.84, 3.13, 46.06], [2.81, 0.16, 44.95], [0.36, 0.38, 44.79], [1.61, 4.62, 44.93], [1.75, 1.66, 44.64], [0.47, 3.06, 44.65], [2.98, 3.16, 44.9], [4.41, 0.26, 43.78], [1.79, 1.91, 42.84], [1.7, 4.48, 42.98], [3.16, 3.24, 42.86], [0.27, 3.19, 42.83], [4.57, 4.52, 42.78], [4.56, 1.92, 42.75], [1.69, 0.18, 41.9], [0.08, 3.22, 40.95], [3.31, 3.22, 40.95], [4.57, 1.73, 40.89], [4.57, 4.71, 40.89], [3.31, 0.24, 40.83], [0.08, 0.24, 40.83], [1.7, 3.22, 39.87], [4.57, 4.91, 39.01], [4.57, 1.53, 39.01], [0.26, 0.24, 38.93], [3.13, 0.24, 38.94], [1.7, 1.53, 38.86], [1.69, 4.91, 38.86], [4.57, 3.22, 38.0], [2.96, 0.24, 37.04], [0.44, 0.24, 37.04], [1.7, 4.71, 36.98], [1.7, 1.73, 36.98], [0.44, 3.22, 36.92], [2.96, 3.21, 36.92], [4.57, 0.24, 35.96], [1.69, 1.93, 35.1], [1.7, 4.51, 35.1], [3.13, 3.22, 35.03], [0.26, 3.22, 35.03], [4.57, 4.51, 34.95], [4.57, 1.93, 34.95], [1.65, 0.24, 34.09], [0.08, 3.22, 33.13], [3.31, 3.23, 33.12], [4.58, 1.74, 33.06], [4.59, 4.71, 33.08], [3.33, 0.25, 33.11], [0.05, 0.26, 32.97], [1.67, 3.28, 32.03], [4.5, 4.91, 31.15], [4.49, 1.53, 31.16], [0.24, 0.16, 30.99], [3.06, 0.2, 31.33], [1.75, 1.53, 31.04], [1.7, 5.01, 31.18], [4.12, 3.24, 30.15], [0.44, 0.5, 29.14], [1.68, 1.7, 29.25], [2.47, 3.2, 29.08]], "largest_force_eV_per_A": 0.015}, "notes_on_the_results": {"warnings": ["MgAl₂O₄'s bare levels, and so the dipole, are those of its partly filled plane, and may be far from a real surface's. So may the line-up, where the crystals hardly bond.", "Alone, the slab of MgAl₂O₄ has rearranged, moving an atom of O by 2.8 Å. Its bare levels are that slab's, and the work is measured against it.", "The joined cell is the search's own, and wasn't started again from the lower bare film, so it may not be the lowest. A lower one would have a higher work, and could have another line-up and dipole.", "The comparison with measurements had each search's own bare slabs and joined cell, so it doesn't test a work that is found this way.", "The comparison with measurements had no search of the whole zone, and took every spin–orbit shift from r²SCAN, so it doesn't test how the edges of FeSe₂ are found here."], "why_null": "Values of valence_offset_eV, conduction_offset_eV, work_of_separation_J_per_m2, shortest_distance_across_A, interface_dipole_eV, alignment and bonding that aren't known to be sound are left out."}, "run_times": ["structure search with the learned potential PET-MAD and D3 (111 atoms): 354 s on 16 vCPUs (AMD EPYC).", "r²SCAN+rVV10 potentials and edges of a bulk crystal in our DFT code, 2 runs (6 to 14 atoms): 4 to 6 s each on 16 vCPUs (AMD EPYC).", "HSE06 band edges of a bulk crystal in our DFT code, 2 runs (6 to 14 atoms): 11 to 12 s each on 16 vCPUs (AMD EPYC, Intel Xeon).", "r²SCAN+rVV10 relaxation of a slab in our DFT code, 3 runs (48 to 111 atoms): 109 to 437 s each on 16 vCPUs (AMD EPYC, Intel Xeon).", "r²SCAN+rVV10 single point of a slab in our DFT code, 3 runs (48 to 111 atoms): 19 to 471 s each on 16 vCPUs (AMD EPYC, Intel Xeon).", "r²SCAN+rVV10 relaxation of the film that starts from the table's slab in our DFT code (63 atoms): 182 s on 16 vCPUs (Intel Xeon).", "r²SCAN+rVV10 single point of the film that starts from the table's slab in our DFT code (63 atoms): 30 s on 16 vCPUs (Intel Xeon).", "HSE06 band edges of FeSe₂, at listed points and over the zone, in our DFT code (6 atoms): 11 s on 16 vCPUs (AMD EPYC).", "HSE06 band edges of MgAl₂O₄, at listed points and over the zone, in our DFT code (14 atoms): 17 s on 16 vCPUs (AMD EPYC)."]}